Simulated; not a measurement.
{"material": "P6₃/mmc Hf(0001) on R-3m Bi₂Te₃(0001)", "family": "metals on semiconductors and insulators", "design": {"substrate": "Bi2Te3", "film": "Hf", "fit": 1}, "method": "One abrupt interface between two stoichiometric slabs in vacuum, at 0 K, with the film strained to the substrate. Indices are on the axes of each space group's standard setting. Each crystal was relaxed beforehand in r²SCAN+rVV10 in VASP. The learned potential PET-MAD ranked its faces and endings, and with D3 chose the arrangement, and but for magnetic metals and some other magnets set the film's thinning and inner displacements and each slab's far face, which DFT holds as they are. r²SCAN+rVV10 in our DFT code (PAW, 480 eV, dipole correction) relaxed up to 6 Å on each side of the interface, and the same atoms of each slab alone, for up to three pairs of endings. The values are those of the pair with the highest work of separation less the cost of its two cuts, which is the potential's less what the bare slabs gain in DFT. Band edges are those of the unstrained bulk crystals in HSE06, plus any spin–orbit shift, lined up by the atoms' potentials in each slab's middle, and followed to the interface along any field there. The spin–orbit shifts of Bi₂Te₃ are HSE06's own, on that build. They're how far the whole zone's edges move, against the mean potential, when the coupling is turned on.", "check_against_measurements": {"summary": "The barriers were compared with published measurements on 249 pairs, whatever face was measured and with a pair's two barriers related by its measured gap, and were 0.45 eV off for electrons and 0.53 for holes (root mean square), with the largest misses on wide gaps. Their differences between two substrates under one metal beat predicting none, though for electrons only narrowly without the gaps of over 5 eV, but those between two metals on one substrate didn't: they were 0.44 eV off against 0.38, though 70% of those measured at 0.2 eV or more had the right sign. The works were compared with those of 62 pairs, mostly from liquid drops on ceramics or glass and then raised by 28% (the median by which the solid metals' calculated surface energies exceed their liquids' measured surface tensions), and were 0.76 J/m² too high on average, most of all on nitrides, SiC and diamond, and their differences were worse than predicting none (1.04 against 0.54 J/m²). The dipole is unchecked. Where two metals' barriers were calculated to differ by 0.65 eV or more, the measured difference was typically a third of that, so a ranking of metals is the calculation's, and may not hold in real contacts. The 25 electron barriers that were calculated at 0.6 eV or less, with 1.5 eV or more for holes, were 0.5 eV too low on average. About a fifth of the library was added after this comparison: most of its magnets, ordered alloys and semimetals, every crystal of over 24 atoms, and those with Pr, Nd or a noble gas. Eleven electron barriers with those metals, seven of them Cr's, were then 0.77 eV off, or 0.43 without Cr on BN, which was 2.2 eV too low. Three more were stopped unfinished.", "properties": {"electron barrier": {"bar": "missed, with an error in a change of substrate of 0.63 eV, against a bar of 0.40 and 1.31 for predicting no change", "least_change_taken_as_resolved": "0.65 eV"}, "hole barrier": {"bar": "missed, with an error in a change of substrate of 0.80 eV, against a bar of 0.40 and 1.71 for predicting no change", "least_change_taken_as_resolved": "0.8 eV"}}, "failed": {"a barrier's change between two metals on one substrate": "an error of 0.44 eV, against a bar of 0.40 and 0.38 for predicting no change", "work of separation": "an error in a change of 1.04 J/m², against a bar of 0.45 and 0.54 for predicting no change"}}, "known_limit": "Against measurements of liquid metals on crystals with a gap, this method's works of separation did worse than predicting no change. They are those of ideal, clean faces, and can be many times the measured ones, above all on diamond, SiC and nitrides. Our DFT code often warns that a k-mesh, which is shifted off Γ, lacks the crystal's symmetry. For 107 bulk crystals with that warning, the HSE06 gaps were within 0.1 eV of VASP's. Its effect on the slabs is untested.", "warnings": ["Nothing tests how far the two crystals would react in time, or whether this interface could be grown. Other faces, endings or oxygen contents can give very different values."], "caution": "Some of these results are doubtful; see the notes after them.", "substrate": {"formula": "Bi2Te3", "space_group": "R-3m", "lattice_lengths_A": [4.393, 4.393, 31.582], "face": "(0001)", "cells_in_the_ending": 1, "outer_planes_before_relaxing": "Te, Bi at 1.7 Å", "on_the_relaxed_bare_face": "each element's outermost atom lies at a depth of 0.0 Å for Te and 1.7 Å for Bi", "hse06_gap_eV": 0.08, "r2scan_rvv10_gap_without_spin_orbit_coupling_eV": 0.72, "spin_orbit_coupling_included": true, "bare_ionisation_energy_eV": 5.3, "bare_electron_affinity_eV": 5.21}, "film": {"formula": "Hf", "space_group": "P6_3/mmc", "lattice_lengths_A": [3.183, 3.183, 5.022], "face": "(0001)", "cells_in_the_ending": 1, "outer_planes_before_relaxing": "Hf, Hf at 2.5 Å", "note": "The lattice lengths are the unstrained crystal's, and the bare levels the strained film's.", "bare_work_function_eV": 4.44}, "fit": "7 cells of Hf(0001) on 4 of Bi₂Te₃(0001), with [1-540] along [1-210], in 66.9 Å² and 95 atoms; the film is strained by +4.3% and +4.3% in the plane and −1.7% along its normal", "values": {"electron_barrier_eV": null, "hole_barrier_eV": null, "work_of_separation_J_per_m2": 2.15, "shortest_distance_across_A": 2.78, "interface_dipole_eV": null}, "standard_errors": {"electron_barrier_eV": null, "hole_barrier_eV": null, "interface_dipole_eV": null}, "definitions": {"electron_barrier_eV": "The substrate's conduction edge less the Fermi level.", "hole_barrier_eV": "The Fermi level less the substrate's valence edge.", "work_of_separation_J_per_m2": "The energy to part the interface into two relaxed slabs, with the film still strained.", "shortest_distance_across_A": "The shortest distance between an atom of the substrate and one of the film.", "interface_dipole_eV": "How far joining raises the film's levels against the substrate's, from where a common vacuum level puts them.", "standard_errors": "Rough allowances for tied endings, a field in a slab, charge in r²SCAN's bands or a semimetal's gap on the k-mesh. They aren't statistical, and leave out the method's own error."}, "search": ["the learned potential PET-MAD, with D3's dispersion, relaxed 32 placings, and has a work of separation of 2.10 J/m² for this one", "Bi₂Te₃ ends, before relaxing and in one cell of its face, in Te, Bi at 1.7 Å", "Hf ends, before relaxing and in one cell of its face, in Hf, Hf at 2.5 Å"], "other_endings": [], "bonding": "shortest distance across 2.78 Å (Hf–Te, the film's atom first); contacts within 1.17 times their covalent radii and 0.7 Å of both atoms' shortest: Hf–Te 17.9 per nm² at 2.78–3.05 Å, Hf–Bi 3.0 per nm² at 3.04–3.14 Å", "structure": {"cell_A": [[8.786, 0.0, 0.0], [-4.393, 7.609, 0.0], [0.0, 0.0, 56.0]], "symbols": "Te Bi Te Bi Te Te Bi Te Bi Te Te Bi Te Bi Te Te Bi Te Bi Te Te Bi Te Bi Te Te Bi Te Bi Te Te Bi Te Bi Te Te Bi Te Bi Te Te Bi Te Bi Te Te Bi Te Bi Te Te Bi Te Bi Te Te Bi Te Bi Te Hf Hf Hf Hf Hf Hf Hf Hf Hf Hf Hf Hf Hf Hf Hf Hf Hf Hf Hf Hf Hf Hf Hf Hf Hf Hf Hf Hf Hf Hf Hf Hf Hf Hf Hf", "substrate_atoms": 60, "positions_from_the_learned_potential_A": [[0.01, 0.0, 7.5], [2.2, 1.27, 9.21], [0.0, 2.54, 11.27], [0.0, 0.0, 13.31], [2.2, 1.27, 15.03], [0.0, 2.54, 18.04], [2.2, 3.8, 19.76], [2.2, 1.27, 21.8], [0.0, 2.54, 23.84], [2.2, 3.8, 25.56], [2.2, 1.27, 28.57], [-0.0, 2.54, 30.29], [-4.25, 7.57, 32.44], [2.54, 0.49, 36.04], [-0.26, 2.96, 36.49], [-2.19, 3.81, 7.5], [0.01, 5.08, 9.21], [-2.19, 6.34, 11.27], [-2.2, 3.8, 13.31], [-0.0, 5.07, 15.03], [-2.2, 6.34, 18.04], [-0.0, 7.61, 19.76], [-0.0, 5.07, 21.8], [-2.2, 6.34, 23.84], [-0.0, 7.61, 25.56], [0.0, 5.07, 28.57], [-2.2, 6.34, 30.29], [-2.2, 3.86, 32.49], [-0.3, 5.66, 34.61], [5.59, 5.51, 36.71], [4.4, 0.0, 7.5], [6.6, 1.27, 9.21], [4.4, 2.54, 11.27], [4.39, 0.0, 13.31], [6.59, 1.27, 15.03], [4.39, 2.54, 18.04], [6.59, 3.8, 19.76], [6.59, 1.27, 21.8], [4.39, 2.54, 23.84], [6.59, 3.8, 25.56], [6.59, 1.27, 28.57], [4.39, 2.54, 30.29], [4.51, 0.08, 32.43], [6.76, 1.25, 34.13], [4.82, 2.36, 36.34], [2.2, 3.81, 7.5], [4.4, 5.08, 9.21], [2.2, 6.34, 11.27], [2.2, 3.8, 13.31], [4.39, 5.07, 15.03], [2.2, 6.34, 18.04], [4.39, 7.61, 19.76], [4.39, 5.07, 21.8], [2.2, 6.34, 23.84], [4.39, 7.61, 25.56], [4.39, 5.07, 28.57], [2.2, 6.34, 30.29], [2.04, 3.74, 32.34], [4.12, 4.97, 33.94], [2.11, 6.37, 36.32], [3.1, 2.41, 48.5], [3.73, 0.6, 46.14], [3.1, 2.41, 43.61], [3.76, 0.66, 41.15], [3.03, 2.38, 38.68], [0.59, 4.58, 48.5], [1.22, 2.77, 46.14], [0.59, 4.58, 43.61], [1.21, 2.79, 41.08], [0.65, 4.67, 38.66], [-0.04, 1.32, 48.5], [-3.8, 7.12, 46.14], [-0.03, 1.32, 43.61], [-3.81, 7.1, 41.16], [-0.01, 1.22, 38.74], [-1.92, 6.76, 48.5], [-1.29, 4.95, 46.14], [-1.92, 6.76, 43.61], [-1.28, 4.87, 41.11], [-1.86, 6.8, 38.86], [6.24, 3.5, 48.5], [6.87, 1.68, 46.14], [6.24, 3.5, 43.61], [6.86, 1.66, 41.07], [6.34, 3.47, 38.61], [5.61, 0.23, 48.5], [1.85, 6.03, 46.14], [5.61, 0.24, 43.61], [1.78, 6.09, 41.12], [5.47, 0.27, 38.59], [3.73, 5.67, 48.5], [4.36, 3.86, 46.14], [3.73, 5.67, 43.61], [4.39, 3.84, 41.06], [3.63, 5.7, 38.78]], "relaxed_positions_A": [[0.01, 0.0, 7.5], [2.2, 1.27, 9.21], [0.0, 2.54, 11.27], [0.0, 0.0, 13.31], [2.2, 1.27, 15.03], [0.0, 2.54, 18.04], [2.2, 3.8, 19.76], [2.2, 1.27, 21.8], [0.0, 2.54, 23.84], [2.2, 3.8, 25.56], [2.2, 1.27, 28.57], [0.0, 2.54, 30.29], [-4.28, 7.75, 32.22], [2.12, 0.46, 36.49], [-0.8, 2.94, 36.85], [-2.19, 3.81, 7.5], [0.01, 5.08, 9.21], [-2.19, 6.34, 11.27], [-2.2, 3.8, 13.31], [0.0, 5.07, 15.03], [-2.2, 6.34, 18.04], [0.0, 7.61, 19.76], [0.0, 5.07, 21.8], [-2.2, 6.34, 23.84], [0.0, 7.61, 25.56], [0.0, 5.07, 28.57], [-2.2, 6.34, 30.29], [-2.12, 3.66, 32.27], [-1.25, 5.57, 34.37], [4.96, 5.43, 37.12], [4.4, 0.0, 7.5], [6.6, 1.27, 9.21], [4.4, 2.54, 11.27], [4.39, 0.0, 13.31], [6.59, 1.27, 15.03], [4.39, 2.54, 18.04], [6.59, 3.8, 19.76], [6.59, 1.27, 21.8], [4.39, 2.54, 23.84], [6.59, 3.8, 25.56], [6.59, 1.27, 28.57], [4.39, 2.54, 30.29], [4.47, 0.01, 32.67], [6.92, 0.44, 34.37], [4.64, 1.96, 36.68], [2.2, 3.81, 7.5], [4.4, 5.08, 9.21], [2.2, 6.34, 11.27], [2.2, 3.8, 13.31], [4.39, 5.07, 15.03], [2.2, 6.34, 18.04], [4.39, 7.61, 19.76], [4.39, 5.07, 21.8], [2.2, 6.34, 23.84], [4.39, 7.61, 25.56], [4.39, 5.07, 28.57], [2.2, 6.34, 30.29], [2.2, 3.81, 32.23], [4.25, 5.38, 34.04], [1.43, 5.82, 36.89], [2.66, 2.29, 48.8], [3.29, 0.48, 46.44], [2.67, 2.29, 43.91], [3.35, 0.57, 41.46], [2.67, 2.28, 38.99], [0.15, 4.46, 48.8], [0.78, 2.65, 46.44], [0.16, 4.46, 43.91], [0.85, 2.64, 41.42], [0.17, 4.47, 39.08], [-0.47, 1.2, 48.8], [-4.24, 7.0, 46.44], [-0.47, 1.2, 43.91], [-4.23, 7.05, 41.5], [-0.36, 1.13, 39.0], [-2.36, 6.63, 48.8], [-1.73, 4.82, 46.44], [-2.35, 6.64, 43.91], [-1.76, 4.73, 41.46], [-2.3, 6.67, 39.19], [5.8, 3.37, 48.8], [6.43, 1.56, 46.44], [5.81, 3.38, 43.91], [6.5, 1.53, 41.37], [5.84, 3.35, 38.96], [5.17, 0.11, 48.8], [1.41, 5.91, 46.44], [5.18, 0.11, 43.91], [1.28, 5.97, 41.51], [5.1, 0.08, 38.98], [3.29, 5.55, 48.8], [3.92, 3.74, 46.44], [3.29, 5.55, 43.91], [3.96, 3.68, 41.42], [3.15, 5.61, 39.23]], "largest_force_eV_per_A": 0.053}, "notes_on_the_results": {"warnings": ["Spin–orbit coupling may close or invert Bi₂Te₃'s gap, so its edges may be out by a few tenths of an eV.", "The joined cell has rearranged, moving an atom of Bi in Bi₂Te₃ by 2.3 Å, and another search could end elsewhere.", "The crystals have begun to react or mix, and the values include that. These atoms have lost at least half of their shortest bonds to their own crystal, and are bonded to the other: 1 Bi of Bi₂Te₃ (from Te to Hf).", "The comparison with measurements had no search of the whole zone, and took every spin–orbit shift from r²SCAN, so it doesn't test how the edges of Bi₂Te₃ are found here."], "why_null": "Values of electron_barrier_eV, hole_barrier_eV and interface_dipole_eV that aren't known to be sound are left out."}, "run_times": ["structure search with the learned potential PET-MAD and D3 (95 atoms): 110 s on 16 vCPUs (AMD EPYC).", "r²SCAN+rVV10 potentials and edges of a bulk crystal in our DFT code (5 atoms): 7 s on 16 vCPUs (AMD EPYC).", "HSE06 band edges of a bulk crystal in our DFT code (5 atoms): 10 s on 16 vCPUs (AMD EPYC).", "r²SCAN+rVV10 relaxation of a slab in our DFT code, 3 runs (35 to 95 atoms): 41 to 1,211 s each on 16 vCPUs (Intel Xeon).", "r²SCAN+rVV10 single point of a slab in our DFT code, 3 runs (35 to 95 atoms): 53 to 304 s each on 16 vCPUs (AMD EPYC, Intel Xeon).", "HSE06 band edges of Bi₂Te₃, at listed points and over the zone, in our DFT code (5 atoms): 14 s on 16 vCPUs (AMD EPYC).", "HSE06 band edges of Bi₂Te₃ over the zone, without and with spin–orbit coupling, each started from r²SCAN, in our DFT code (5 atoms): 174 s on 16 vCPUs (Intel Xeon)."]}